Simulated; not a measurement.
{"formula": "Y2Pd5Cu", "space_group": "Pbam", "property": "plasma frequency and Fermi velocity", "method": {"name": "r²SCAN", "program": "The DFT code and BoltzTraP2 26.3.1", "known_error": "In our tests on 28 metals, its plasma frequencies missed the measured ones by 13% in the median and were mostly too high, most of all in the magnets Fe and FeSn, at 1.7 and 2.6 times the measured."}, "notes": ["BoltzTraP2 interpolated the bands from 6335 irreducible k-points. The sums over the Fermi surface are at 300 K, without spin–orbit coupling. The plasma frequency is Drude's, unscreened. All electrons are taken to have one mean free path λ, which isn't calculated. Correlations that make electrons heavier are left out."], "structure": {"cell": {"a": 5.731, "b": 11.427, "c": 4.114}, "sites": [["Y", "4g", 0.231, 0.1292, 0], ["Pd", "2b", 0, 0, 0.5], ["Pd", "4g", 0.2279, 0.3822, 0], ["Pd", "4h", 0.0191, 0.7464, 0.5], ["Cu", "2d", 0, 0.5, 0.5]], "relaxed_in": "r²SCAN", "starting_structure": "a guess, made by putting other elements into another crystal's structure, and relaxing or resizing it with learned potentials"}, "values": {"plasma_frequency_eV": 4.16, "rms_fermi_velocity_1e5_m_per_s": 7.85, "resistivity_times_mean_free_path_1e-16_ohm_m2": 23.2, "lowest_plasma_frequency_eV": 3.94, "highest_plasma_frequency_eV": 4.32, "resistivity_times_mean_free_path_along_best_axis_1e-16_ohm_m2": 21.7, "resistivity_times_mean_free_path_along_worst_axis_1e-16_ohm_m2": 24.9}, "ground_state": {"method": "r²SCAN", "program": "dft", "energy_above_hull_meV_per_atom": 0, "magnetic_order": "none"}, "notes_on_the_results": {"notes": ["The plasma frequency is 4.32 eV along a, 4.22 along b and 3.94 along c, with a root mean square of 4.16. On their own k-mesh, these sums have 0.18 states per eV and atom at the Fermi level.", "The resistivity times λ is 21.7 × 10⁻¹⁶ Ω m² along a, 23.1 along b and 24.9 along c, with a harmonic mean of 23.2."]}, "run_times": {"this_property": ["r²SCAN single point with band energies, 24 runs (16 atoms, 180 k-points): from 15 s (bands at 64 k-points) to 81 s (bands at 320 k-points) on 16 vCPUs, summing to 18 min.", "BoltzTraP2, band interpolation and Boltzmann transport, 5 runs (16 atoms, 4 bands): from 6 s (138 irreducible k-points) to 41 s (2,376 irreducible k-points) on 4 vCPUs (AMD EPYC), summing to 71 s.", "BoltzTraP2, band interpolation and Boltzmann transport (16 atoms, 4 bands, 6,335 irreducible k-points): 2.4 min on 32 vCPUs (AMD EPYC).", "Together these used 6.1 vCPU-hours."]}}